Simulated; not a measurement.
{"property": "how strain changes a point defect's energies", "host": "diamond", "formula": "C", "defect": "Ru on a site of C", "symbol": "Ru_C", "method": "Plane-wave PAW DFT, in a supercell of 256 sites with one k-point away from Γ, Gaussian smearing of 0.01 eV and no symmetry, at 0 K and without vibrations, dispersion or spin–orbit coupling. Each charge starts from its own lowest site, structure and spin, which a search of many sites, rebonded shapes and random moves had found in r²SCAN and HSE06, without strain. HSE06 relaxed the atoms to 0.005 eV/Å without strain, and to 0.01 at each strain of the series. DD-r²SCAN and r²SCAN each moved the atoms again, without strain. Each method has its own lattice and elastic constants, and its cutoff's middle is 390 eV in HSE06, 450 eV in DD-r²SCAN and 450 eV in r²SCAN. DD-r²SCAN is a dielectric-dependent global hybrid on r²SCAN, whose 17.3% of exact exchange is the inverse of r²SCAN's optical permittivity. G₀W₀ gives only the slope of the host's gap, on r²SCAN's orbitals and lattice and among 6×6×6 k-points. Each relaxed cell was searched for lower electronic states, with an open shell's net spin held. A strained one starts from the unstrained structure and magnetic order, so another form may come lower under strain. Dipoles come from the stress less the perfect supercell's, averaged over the defect's own symmetry. Charged formation energies have Kumagai and Oba's correction, with r²SCAN's static permittivity and its slope in the strain. Their dipoles take the band edge's own slope, in place of the program's estimated offset.", "known_error": "Against measurements, and as a share of their mean size, HSE06 missed the volumes of 12 dopants in Si, Ge, GaAs and diamond by 20% on average, the pressure shifts of 16 levels in Si, Ge, GaAs and InP by 19%, and the traceless dipoles of 6 defects in Si and diamond by 26%, with every clear sign right. Most of those levels' shifts are largely the band's own. No other host was checked, and so no oxide or nitride.", "definitions": "Strain and stress are positive in tension. The conventional cell's a lies along x and its b in the plane of x and y, and tensors are listed as xx, yy, zz, yz, xz and xy. The elastic dipole is minus the formation energy's slope in the strain, with the atoms' chemical potentials fixed. The relaxation volume is that energy's slope in the pressure, where 1 Å³ is 6.24 meV/GPa. It's the crystal's change of volume at a fixed number of sites. An atom's listed neighbours are only its nearest, and may leave out bonds that are over about a tenth longer. A charged defect's values depend on where its electrons go, and have the Fermi level tied to the valence band's top unless they name the conduction band. Where a strain splits either edge, dipoles and slopes take its mean, while the series takes the highest valence state and the lowest conduction one. Under biaxial strain the crystal is a film on the named plane with a free face, and under uniaxial stress a bar along the named direction with free sides, both by linear elasticity. Slopes are for the printed orientation under each equivalent plane or direction. The series takes at each sign the one that lowers the energy most, as if the defect could turn. Each charge is oriented and turned by itself, so the difference of two charges' printed slopes needn't be a level's.", "notes": [], "host_crystal": {"space_group": "Fd-3m", "a_b_c_Å": {"HSE06": [3.545, 3.545, 3.545], "DD-r²SCAN": [3.546, 3.546, 3.546], "r²SCAN": [3.56, 3.56, 3.56]}, "volume_per_atom_Å3": {"HSE06": 5.57, "DD-r²SCAN": 5.57, "r²SCAN": 5.64}, "bulk_modulus_GPa": {"HSE06": 471, "DD-r²SCAN": 471, "r²SCAN": 451}, "elastic_constants_in_HSE06_GPa": {"C11": 1138, "C12": 137, "C44": 609}, "band_gap_eV": {"HSE06": 5.33, "DD-r²SCAN": 5.62, "r²SCAN": 4.36}, "gap_under_pressure_meV_per_GPa": {"HSE06": 5.3, "DD-r²SCAN": 5.4, "r²SCAN": 5.1, "G₀W₀": 6.2}, "dipole_to_add_per_unit_charge_for_the_conduction_band_in_HSE06_eV": [2.5, 2.5, 2.5, 0.0, 0.0, 0.0]}, "states": [{"charge": 1, "net_spin_μB": 1, "structure_in_HSE06": {"point_group_within_0.04_Å": "-42m", "in_words": "One Ru has 4 C at 1.82 Å, and lies on a site of C, which in the perfect crystal has 4 neighbours at a mean 1.53 Å. The largest moments, in μB, are 0.74 on Ru.", "nearest_atoms_Å": ["Ru 0.00 0.00 0.00", "C 1.06 -1.04 -1.04", "C -1.06 1.04 -1.04", "C -1.06 -1.04 1.04", "C 1.06 1.04 1.04"]}, "Bader_charges_and_volumes_in_HSE06": "Ru +0.82 e and 10.4 Å³", "elastic_dipole_eV": {"HSE06": [40.3, 33.4, 33.4, 0.0, 0.0, 0.0], "DD-r²SCAN": [40.7, 34.0, 34.0, 0.0, 0.0, 0.0], "r²SCAN": [40.4, 33.1, 33.1, 0.0, 0.0, 0.0]}, "relaxation_volume_Å3": {"HSE06": 12.2, "DD-r²SCAN": 12.3, "r²SCAN": 12.6}, "relaxation_volume_with_the_Fermi_level_at_the_conduction_band_Å3": {"HSE06": 13.0, "DD-r²SCAN": 13.2, "r²SCAN": 13.4}, "slopes_of_the_formation_energy": {"meV_per_%_of_biaxial_strain": {"(0 0 1), (0 1 0)": {"HSE06": -657, "DD-r²SCAN": -671, "r²SCAN": -663}, "(1 0 0)": {"HSE06": -571, "DD-r²SCAN": -590, "r²SCAN": -574}}, "meV_per_%_of_strain_under_uniaxial_stress": {"[1 1 0], [1 -1 0], [1 0 -1], [1 0 1]": {"HSE06": -325, "DD-r²SCAN": -332, "r²SCAN": -327}, "[0 1 1], [0 1 -1]": {"HSE06": -283, "DD-r²SCAN": -292, "r²SCAN": -283}}}}, {"charge": 0, "net_spin_μB": 0, "structure_in_HSE06": {"point_group_within_0.04_Å": "-43m", "in_words": "One Ru has 4 C at 1.81 Å, and lies on a site of C, which in the perfect crystal has 4 neighbours at a mean 1.53 Å.", "nearest_atoms_Å": ["Ru 0.00 0.00 0.00", "C 1.04 -1.04 -1.04", "C -1.04 1.04 -1.04", "C -1.04 -1.04 1.04", "C 1.04 1.04 1.04"]}, "Bader_charges_and_volumes_in_HSE06": "Ru +0.62 e and 10.6 Å³", "elastic_dipole_eV": {"HSE06": [35.2, 35.2, 35.2, 0.0, 0.0, 0.0], "DD-r²SCAN": [35.7, 35.7, 35.7, 0.0, 0.0, 0.0], "r²SCAN": [34.9, 34.9, 34.9, 0.0, 0.0, 0.0]}, "relaxation_volume_Å3": {"HSE06": 12.0, "DD-r²SCAN": 12.1, "r²SCAN": 12.4}, "slopes_of_the_formation_energy": {"meV_per_%_of_biaxial_strain": {"(0 0 1), (0 1 0), (1 0 0)": {"HSE06": -619, "DD-r²SCAN": -634, "r²SCAN": -623}}, "meV_per_%_of_strain_under_uniaxial_stress": {"[1 1 0], [1 -1 0], [1 0 -1], [0 1 1], [1 0 1], [0 1 -1]": {"HSE06": -307, "DD-r²SCAN": -314, "r²SCAN": -307}}}}, {"charge": -1, "net_spin_μB": 1, "structure_in_HSE06": {"point_group_within_0.04_Å": "3m", "in_words": "One Ru has 4 C at 1.81 to 1.83 Å, and lies 0.15 Å from a site of C, which in the perfect crystal has 4 neighbours at a mean 1.53 Å. The host's other largest moves are C by 0.43 Å. The largest moments, in μB, are 0.33 on Ru and 0.16 on C.", "nearest_atoms_Å": ["Ru 0.00 0.00 0.00", "C -1.05 1.05 -1.05", "C 1.12 -1.12 -0.92", "C -0.92 -1.12 1.12", "C 1.12 0.92 1.12"]}, "Bader_charges_and_volumes_in_HSE06": "Ru +0.53 e and 10.7 Å³", "elastic_dipole_eV": {"HSE06": [37.1, 37.1, 37.1, -2.8, 2.8, -2.8], "DD-r²SCAN": [37.7, 37.7, 37.7, -2.8, 2.8, -2.8], "r²SCAN": [36.8, 36.8, 36.8, -2.3, 2.3, -2.3]}, "relaxation_volume_Å3": {"HSE06": 12.6, "DD-r²SCAN": 12.8, "r²SCAN": 13.1}, "relaxation_volume_with_the_Fermi_level_at_the_conduction_band_Å3": {"HSE06": 11.8, "DD-r²SCAN": 12.0, "r²SCAN": 12.3}, "slopes_of_the_formation_energy": {"meV_per_%_of_biaxial_strain": {"(0 0 1), (0 1 0), (1 0 0)": {"HSE06": -653, "DD-r²SCAN": -670, "r²SCAN": -657}}, "meV_per_%_of_strain_under_uniaxial_stress": {"[1 1 0], [1 0 -1], [0 1 1]": {"HSE06": -295, "DD-r²SCAN": -304, "r²SCAN": -300}, "[1 -1 0], [1 0 1], [0 1 -1]": {"HSE06": -351, "DD-r²SCAN": -360, "r²SCAN": -348}}}}], "levels": [{"transition": "(+1/0)", "notes": ["In r²SCAN it lies outside the gap."], "above_the_valence_band_eV": {"HSE06": 0.07, "DD-r²SCAN": 0.21, "r²SCAN": -0.34}, "growth_of_its_distance_from_the_valence_band_meV_per_GPa": {"HSE06": -1, "DD-r²SCAN": -1, "r²SCAN": -1}, "growth_of_its_distance_from_the_conduction_band_meV_per_GPa": {"HSE06": 6, "DD-r²SCAN": 7, "r²SCAN": 6}}, {"transition": "(0/-1)", "notes": ["In r²SCAN it lies outside the gap."], "above_the_valence_band_eV": {"HSE06": 4.93, "DD-r²SCAN": 5.09, "r²SCAN": 4.39}, "growth_of_its_distance_from_the_valence_band_meV_per_GPa": {"HSE06": 4, "DD-r²SCAN": 4, "r²SCAN": 4}, "growth_of_its_distance_from_the_conduction_band_meV_per_GPa": {"HSE06": 1, "DD-r²SCAN": 1, "r²SCAN": 1}}], "agreement_of_the_methods": "Each of the defect's volumes and slopes has 3 methods. Of the 16 that aren't close to zero, they agree on every sign, and their range is a median 3% of the largest size.", "series_in_HSE06": {"hydrostatic_pressure": {"volume_change_%": [-1.5, 0.0, 1.5], "pressure_GPa": [7.27, 0.0, -6.85], "band_gap_eV": [5.365, 5.327, 5.29], "charge_+1": {"change_in_formation_energy_meV": [543, 0, -528], "the_same_at_the_conduction_band_meV": [581, 0, -565], "mean_distance_from_Ru_to_its_4_nearest_C_Å": [1.809, 1.816, 1.823]}, "charge_0": {"change_in_formation_energy_meV": [536, 0, -521], "mean_distance_from_Ru_to_its_4_nearest_C_Å": [1.799, 1.806, 1.812]}, "charge_-1": {"change_in_formation_energy_meV": [564, 0, -551], "mean_distance_from_Ru_to_its_4_nearest_C_Å": [1.818, 1.824, 1.83]}, "(+1/0)_above_the_valence_band_eV": [0.067, 0.075, 0.081], "(0/-1)_above_the_valence_band_eV": [4.958, 4.93, 4.9]}, "biaxial_strain_on_(0 0 1)_unless_another_is_named": {"strain_%": [-2.0, -1.0, 0.0, 1.0, 2.0], "stress_GPa": [-26.75, -12.89, 0.0, 11.97, 23.08], "volume_change_per_unit_strain": 1.76, "band_gap_eV": [5.068, 5.2, 5.327, 4.951, 4.59], "rise_of_the_valence_top_beyond_its_mean_slope_meV": [146, 69, 0, 130, 254], "what_spin–orbit_coupling_would_add_to_that_rise_meV": [0, 0, 0, -5, -5], "charge_+1": {"plane": ["(1 0 0)", "(1 0 0)", null, "(0 0 1)", "(0 0 1)"], "change_in_formation_energy_meV": [1256, 631, 0, -524, -1040], "the_same_at_the_conduction_band_meV": [997, 504, 0, -900, -1777], "mean_distance_from_Ru_to_its_4_nearest_C_Å": [1.8, 1.808, 1.816, 1.824, 1.831]}, "charge_0": {"change_in_formation_energy_meV": [1273, 628, 0, -611, -1206], "mean_distance_from_Ru_to_its_4_nearest_C_Å": [1.791, 1.798, 1.806, 1.813, 1.821]}, "charge_-1": {"change_in_formation_energy_meV": [1160, 583, 0, -786, -1584], "mean_distance_from_Ru_to_its_4_nearest_C_Å": [1.81, 1.817, 1.824, 1.831, 1.838]}, "(+1/0)_above_the_valence_band_eV": [0.091, 0.072, 0.075, -0.013, -0.091], "notes": ["At +1% and +2%, (+1/0) lies in the valence band, so the charge +1 isn't stable in the gap there, though the supercell holds it."], "(0/-1)_above_the_valence_band_eV": [4.818, 4.885, 4.93, 4.755, 4.552]}, "uniaxial_stress_along_[1 1 0]_unless_another_is_named": {"strain_%": [-1.0, 0.0, 1.0], "stress_GPa": [-12.67, 0.0, 11.93], "volume_change_per_unit_strain": 0.87, "band_gap_eV": [5.246, 5.327, 5.129], "rise_of_the_valence_top_beyond_its_mean_slope_meV": [52, 0, 63], "what_spin–orbit_coupling_would_add_to_that_rise_meV": [-4, 0, -4], "charge_+1": {"direction": ["[0 1 1]", null, "[1 1 0]"], "change_in_formation_energy_meV": [319, 0, -262], "the_same_at_the_conduction_band_meV": [238, 0, -460], "mean_distance_from_Ru_to_its_4_nearest_C_Å": [1.812, 1.816, 1.82]}, "charge_0": {"change_in_formation_energy_meV": [309, 0, -304], "mean_distance_from_Ru_to_its_4_nearest_C_Å": [1.802, 1.806, 1.809]}, "charge_-1": {"direction": ["[1 1 0]", null, "[1 -1 0]"], "change_in_formation_energy_meV": [243, 0, -424], "mean_distance_from_Ru_to_its_4_nearest_C_Å": [1.821, 1.824, 1.828]}, "(+1/0)_above_the_valence_band_eV": [0.065, 0.075, 0.032], "(0/-1)_above_the_valence_band_eV": [4.863, 4.93, 4.81]}}, "run_times": ["HSE06 relaxation and search for lower states of the perfect supercell, in the DFT code (256 atoms): 571 s on 8 vCPUs (AMD EPYC).", "HSE06 relaxation and search for lower states, in the DFT code, 3 runs (256 atoms): 26 to 44 s each on one H200.", "HSE06 relaxations and searches for lower states under strain of the perfect supercell, in the DFT code, 4 runs (256 atoms): 35 to 60 s each on one H200.", "HSE06 relaxations and searches for lower states under strain of the perfect supercell, in the DFT code, 2 runs (256 atoms): 37 to 60 s each on one H100.", "HSE06 relaxations and searches for lower states under strain, in the DFT code, 3 runs (256 atoms): 178 to 224 s each on one H200.", "DD-r²SCAN relaxation and search for lower states of the perfect supercell, in the DFT code (256 atoms): 37 s on one H200.", "DD-r²SCAN relaxation and search for lower states, in the DFT code, 3 runs (256 atoms): 37 to 53 s each on one H200.", "r²SCAN relaxation and search for lower states of the perfect supercell, in the DFT code (256 atoms): 114 s on 8 vCPUs (AMD EPYC).", "r²SCAN relaxation and search for lower states, in the DFT code, 3 runs (256 atoms): 143 to 274 s each on 8 vCPUs (AMD EPYC, Intel Xeon)."]}